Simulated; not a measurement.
{"material": "C2/m As₂Te₃(201) on I-42m Cu₂CdGeTe₄(001)", "family": "junctions of semiconductors and insulators", "design": {"substrate": "Cu2CdGeTe4", "film": "As2Te3", "fit": 1}, "method": "One abrupt interface between two stoichiometric slabs in vacuum, at 0 K, with the film strained to the substrate. Indices are on the axes of each space group's standard setting. Each crystal was relaxed beforehand in r²SCAN+rVV10 in VASP. The learned potential PET-MAD ranked its faces and endings, and with D3 chose the arrangement, and but for magnetic metals and some other magnets set the film's thinning and inner displacements and each slab's far face, which DFT holds as they are. r²SCAN+rVV10 in our DFT code (PAW, 480 eV, dipole correction) relaxed up to 6 Å on each side of the interface, and the same atoms of each slab alone, for up to three pairs of endings. The values are those of the pair with the highest work of separation less the cost of its two cuts, which is the potential's less what the bare slabs gain in DFT. Band edges are those of the unstrained bulk crystals in HSE06, plus any spin–orbit shift from r²SCAN in VASP, lined up by the atoms' potentials in each slab's middle, and followed to the interface along any field there.", "check_against_measurements": {"summary": "The valence offsets were compared with published measurements on 103 pairs, whatever face was measured, and the conduction offsets on 40, many of them derived from measured gaps. They were 0.91 and 0.93 eV off (root mean square). Half of the valence offsets were within 0.38 eV, but 19 missed by over 1 eV, and the worst by 3.9 eV. Sorted afterwards, those with a face that is said to be made neutral by a partly filled plane, or with a warning of a field, did no better than predicting no change, and those with a gap of over 6 eV were about 1.2 eV off. The work and the dipole are unchecked. About a fifth of the library was added after this comparison: most of its magnets, ordered alloys and semimetals, every crystal of over 24 atoms, and those with Pr, Nd or a noble gas.", "properties": {"valence offset": {"bar": "missed, with a mean error in a change of 0.92 eV, against a bar of 0.35 and 1.76 for predicting no change", "least_change_taken_as_resolved": "0.95 eV"}, "conduction offset": {"bar": "missed, with a mean error in a change of 0.70 eV, against a bar of 0.35 and 1.42 for predicting no change", "least_change_taken_as_resolved": "0.95 eV"}}}, "warnings": ["Spin–orbit coupling may close or invert Cu₂CdGeTe₄'s gap, which these edges don't allow for, so they may be out by a few tenths of an eV.", "Spin–orbit coupling may close or invert As₂Te₃'s gap, which these edges don't allow for, so they may be out by a few tenths of an eV.", "Nothing tests how far the two crystals would react in time, or whether this interface could be grown. Other faces, endings or oxygen contents can give very different values."], "caution": "Some of these results are doubtful; see the notes after them.", "substrate": {"formula": "Cu2CdGeTe4", "space_group": "I-42m", "lattice_lengths_A": [6.153, 6.153, 11.938], "face": "(001)", "cells_in_the_ending": 1, "outer_planes_before_relaxing": "Cu, Te₂ at 1.3 Å, CdGe at 3.0 Å (the cut goes through a plane of Cu₂, and leaves it partly filled, with Cu)", "on_the_relaxed_bare_face": "each element's outermost atom lies at a depth of 0.0 Å for Cu, 0.1 Å for Te, 1.6 Å for Cd and 1.8 Å for Ge", "hse06_gap_eV": 0.53, "r2scan_rvv10_gap_without_spin_orbit_coupling_eV": 0.16, "spin_orbit_coupling_included": true, "bare_ionisation_energy_eV": 4.84, "bare_electron_affinity_eV": 4.32}, "film": {"formula": "As2Te3", "space_group": "C2/m", "lattice_lengths_A": [14.653, 4.022, 10.022], "face": "(201)", "cells_in_the_ending": 1, "outer_planes_before_relaxing": "Te, Te at 0.6 Å, AsTe at 1.3 Å, As at 1.9 Å", "on_the_relaxed_bare_face": "each element's outermost atom lies at a depth of 0.0 Å for Te and 1.5 Å for As", "note": "The lattice lengths are the unstrained crystal's, and the bare levels the strained film's.", "hse06_gap_eV": 0.67, "r2scan_rvv10_gap_without_spin_orbit_coupling_eV": 0.57, "spin_orbit_coupling_included": true, "bare_ionisation_energy_eV": 5.02, "bare_electron_affinity_eV": 4.35}, "fit": "3 cells of As₂Te₃(201) on 4 of Cu₂CdGeTe₄(001), with [010] along [100], in 151.4 Å² and 248 atoms; the film is strained by +2.0% and −4.5% in the plane and +0.2% along its normal", "values": {"valence_offset_eV": -0.44, "conduction_offset_eV": -0.3, "work_of_separation_J_per_m2": 0.28, "shortest_distance_across_A": 2.61, "interface_dipole_eV": -0.27, "alignment": "staggered (type II), with the lower conduction edge in As₂Te₃ and the higher valence edge in Cu₂CdGeTe₄"}, "standard_errors": {"valence_offset_eV": 0.2, "conduction_offset_eV": 0.2, "interface_dipole_eV": 0.2}, "definitions": {"valence_offset_eV": "The film's valence edge less the substrate's.", "conduction_offset_eV": "The film's conduction edge less the substrate's.", "work_of_separation_J_per_m2": "The energy to part the interface into two relaxed slabs, with the film still strained.", "shortest_distance_across_A": "The shortest distance between an atom of the substrate and one of the film.", "interface_dipole_eV": "How far joining raises the film's levels against the substrate's, from where a common vacuum level puts them.", "standard_errors": "Rough allowances for tied endings, a field in a slab, charge in r²SCAN's bands or a semimetal's gap on the k-mesh. They aren't statistical, and leave out the method's own error."}, "search": ["the learned potential PET-MAD, with D3's dispersion, relaxed 32 placings, and has a work of separation of 0.30 J/m² for this one", "Cu₂CdGeTe₄ ends, before relaxing and in one cell of its face, in Cu, Te₂ at 1.3 Å, CdGe at 3.0 Å (the cut goes through a plane of Cu₂, and leaves it partly filled, with Cu)", "As₂Te₃ ends, before relaxing and in one cell of its face, in Te, Te at 0.6 Å, AsTe at 1.3 Å, As at 1.9 Å"], "other_endings": [], "bonding": "shortest distance across 2.61 Å (Te–Cu, the film's atom first); contacts within 1.17 times their covalent radii and 0.7 Å of both atoms' shortest: Te–Cu 2.0 per nm² at 2.61–2.64 Å", "structure": {"cell_A": [[-12.305, 0.0, 0.0], [-6.153, -12.305, 0.0], [0.0, 0.0, 60.48]], "symbols": "Cu Te Te Cd Ge Te Te Cu Cu Te Te Cd Ge Te Te Cu Cu Te Te Cd Ge Te Te Cu Cu Te Te Cd Ge Te Te Cu Cu Te Te Cd Ge Te Te Cu Cu Te Te Cd Ge Te Te Cu Cu Te Te Cd Ge Te Te Cu Cu Te Te Cd Ge Te Te Cu Cu Te Te Cd Ge Te Te Cu Cu Te Te Cd Ge Te Te Cu Cu Te Te Cd Ge Te Te Cu Cu Te Te Cd Ge Te Te Cu Cu Te Te Cd Ge Te Te Cu Cu Te Te Cd Ge Te Te Cu Cu Te Te Cd Ge Te Te Cu Cu Te Te Cd Ge Te Te Cu Te Te As Te As As Te As Te Te Te Te As Te As As Te As Te Te Te Te As Te As As Te As Te Te Te Te As Te As As Te As Te Te Te Te As Te As As Te As Te Te Te Te As Te As As Te As Te Te Te Te As Te As As Te As Te Te Te Te As Te As As Te As Te Te Te Te As Te As As Te As Te Te Te Te As Te As As Te As Te Te Te Te As Te As As Te As Te Te Te Te As Te As As Te As Te Te", "substrate_atoms": 128, "positions_from_the_learned_potential_A": [[-9.23, -6.12, 7.59], [-11.04, -1.56, 7.63], [-7.38, -4.57, 7.63], [-9.23, -3.09, 9.2], [-12.31, -6.16, 9.32], [-7.63, -1.46, 10.93], [-10.83, -4.7, 10.93], [-12.31, -3.08, 12.26], [-9.23, -6.15, 12.26], [-7.78, -4.53, 13.6], [-10.68, -1.63, 13.6], [-12.31, -6.15, 15.25], [-9.23, -3.08, 15.25], [-10.68, -4.53, 16.89], [-7.78, -1.63, 16.89], [-9.23, -6.15, 18.23], [-12.31, -3.08, 18.23], [-10.85, -1.45, 19.57], [-7.6, -4.7, 19.57], [-9.23, -3.08, 21.22], [-12.31, -6.15, 21.22], [-7.6, -1.45, 22.86], [-10.85, -4.7, 22.86], [-12.31, -3.08, 24.2], [-9.23, -6.15, 24.2], [-7.8, -4.49, 25.53], [-10.74, -1.57, 25.53], [-12.32, -6.19, 27.23], [-9.3, -3.02, 27.15], [-10.6, -4.58, 28.78], [-8.02, -1.53, 28.92], [-6.18, -3.09, 28.97], [-3.07, -6.12, 7.59], [-4.89, -1.56, 7.63], [-13.53, -4.57, 7.63], [-3.08, -3.09, 9.2], [-6.16, -6.16, 9.32], [-1.48, -1.46, 10.93], [-4.68, -4.7, 10.93], [-6.15, -3.08, 12.26], [-15.38, -6.15, 12.26], [-13.93, -4.53, 13.6], [-4.53, -1.63, 13.6], [-6.15, -6.15, 15.25], [-3.08, -3.08, 15.25], [-4.53, -4.53, 16.89], [-1.63, -1.63, 16.89], [-15.38, -6.15, 18.23], [-6.15, -3.08, 18.23], [-4.7, -1.45, 19.57], [-13.76, -4.7, 19.57], [-3.08, -3.08, 21.22], [-6.15, -6.15, 21.22], [-1.45, -1.45, 22.86], [-4.7, -4.7, 22.86], [-6.15, -3.08, 24.2], [-15.38, -6.15, 24.2], [-13.9, -4.54, 25.52], [-4.54, -1.61, 25.54], [-6.15, -6.12, 27.19], [-3.03, -3.05, 27.13], [-4.31, -4.63, 28.77], [-1.75, -1.66, 28.94], [-12.75, -3.67, 29.68], [-9.23, -12.27, 7.59], [-11.04, -7.71, 7.63], [-7.38, -10.72, 7.63], [-9.23, -9.24, 9.2], [-6.16, -0.0, 9.32], [-7.63, -7.61, 10.93], [-10.83, -10.85, 10.93], [-12.31, -9.23, 12.26], [-9.23, -12.31, 12.26], [-7.78, -10.68, 13.6], [-10.68, -7.78, 13.6], [-12.31, -12.31, 15.25], [-9.23, -9.23, 15.25], [-10.68, -10.68, 16.89], [-7.78, -7.78, 16.89], [-9.23, -12.31, 18.23], [-12.31, -9.23, 18.23], [-10.85, -7.6, 19.57], [-7.6, -10.85, 19.57], [-9.23, -9.23, 21.22], [-12.31, -12.31, 21.22], [-7.6, -7.6, 22.86], [-10.85, -10.85, 22.86], [-12.31, -9.23, 24.2], [-9.23, -12.31, 24.2], [-7.72, -10.73, 25.53], [-10.7, -7.79, 25.52], [-6.17, -0.04, 27.31], [-9.22, -9.28, 27.09], [-10.4, -10.88, 28.78], [-7.99, -7.64, 28.7], [-6.28, -9.21, 29.59], [-15.38, -12.27, 7.59], [-4.89, -7.71, 7.63], [-13.53, -10.72, 7.63], [-15.38, -9.24, 9.2], [-0.0, -0.0, 9.32], [-13.78, -7.61, 10.93], [-16.99, -10.85, 10.93], [-6.15, -9.23, 12.26], [-15.38, -12.31, 12.26], [-13.93, -10.68, 13.6], [-4.53, -7.78, 13.6], [-18.46, -12.31, 15.25], [-15.38, -9.23, 15.25], [-16.83, -10.68, 16.89], [-13.93, -7.78, 16.89], [-15.38, -12.31, 18.23], [-6.15, -9.23, 18.23], [-4.7, -7.6, 19.57], [-13.76, -10.85, 19.57], [-15.38, -9.23, 21.22], [-18.46, -12.31, 21.22], [-13.76, -7.6, 22.86], [-17.01, -10.85, 22.86], [-6.15, -9.23, 24.2], [-15.38, -12.31, 24.2], [-13.9, -10.72, 25.56], [-4.53, -7.79, 25.55], [-0.06, -0.06, 27.34], [-15.42, -9.3, 27.18], [-16.79, -10.77, 28.89], [-14.03, -7.79, 28.83], [-12.14, -9.25, 29.48], [-7.23, -9.8, 52.89], [-5.18, -6.41, 52.35], [-11.33, -12.0, 51.52], [-7.24, -2.94, 51.57], [-5.19, -8.83, 51.06], [-7.24, -5.78, 50.49], [-13.38, -11.53, 49.81], [-5.18, -2.6, 49.8], [-7.23, -8.16, 49.19], [-5.18, -4.93, 48.58], [-7.24, -1.89, 47.25], [-11.34, -10.92, 46.6], [-7.24, -4.21, 46.03], [-5.19, -7.56, 45.84], [-5.19, -1.04, 45.33], [-5.19, -10.28, 44.77], [-5.19, -3.75, 44.25], [-7.24, -7.11, 44.07], [-7.24, -0.4, 43.49], [-7.24, -9.43, 42.84], [-5.19, -6.31, 41.56], [-7.24, -3.04, 40.91], [-5.19, -8.63, 40.33], [-11.34, -11.98, 40.15], [-7.24, -5.46, 39.63], [-5.19, -2.39, 39.07], [-7.24, -8.17, 38.56], [-13.39, -11.53, 38.37], [-5.19, -4.81, 37.8], [-7.24, -1.55, 37.15], [-11.32, -10.84, 35.81], [-5.07, -7.61, 35.26], [-5.2, -0.85, 34.56], [-7.2, -4.2, 34.52], [-5.15, -9.99, 33.9], [-7.28, -6.95, 33.37], [-7.23, -0.44, 32.79], [-5.22, -3.8, 32.75], [-7.17, -9.4, 32.08], [-5.29, -6.15, 31.57], [-15.43, -9.8, 52.89], [-13.39, -6.41, 52.35], [-7.23, -12.0, 51.52], [-3.14, -2.94, 51.57], [-13.4, -8.83, 51.06], [-3.14, -5.78, 50.49], [-9.28, -11.53, 49.81], [-13.39, -2.6, 49.8], [-15.44, -8.16, 49.19], [-13.38, -4.93, 48.58], [-3.14, -1.89, 47.25], [-7.24, -10.92, 46.6], [-3.14, -4.21, 46.03], [-13.39, -7.56, 45.84], [-1.09, -1.04, 45.33], [-13.4, -10.28, 44.77], [-13.39, -3.75, 44.25], [-15.45, -7.11, 44.07], [-3.14, -0.4, 43.49], [-15.44, -9.43, 42.84], [-13.39, -6.31, 41.56], [-3.14, -3.04, 40.91], [-13.39, -8.63, 40.33], [-7.24, -11.98, 40.15], [-3.14, -5.46, 39.63], [-13.4, -2.39, 39.07], [-15.44, -8.17, 38.56], [-9.29, -11.53, 38.37], [-13.39, -4.81, 37.8], [-3.14, -1.55, 37.15], [-7.28, -10.8, 35.81], [-13.39, -7.51, 35.22], [-1.1, -0.8, 34.55], [-3.24, -4.17, 34.56], [-13.42, -9.92, 33.92], [-15.49, -6.89, 33.43], [-3.17, -0.47, 32.78], [-13.38, -3.55, 32.99], [-15.42, -9.33, 32.1], [-13.37, -5.58, 31.38], [-11.33, -9.8, 52.89], [-9.29, -6.41, 52.35], [-15.43, -12.0, 51.52], [-11.35, -2.94, 51.57], [-9.29, -8.83, 51.06], [-11.35, -5.78, 50.49], [-17.49, -11.53, 49.81], [-9.29, -2.6, 49.8], [-11.34, -8.16, 49.19], [-9.28, -4.93, 48.58], [-11.34, -1.89, 47.25], [-15.44, -10.92, 46.6], [-11.34, -4.21, 46.03], [-9.29, -7.56, 45.84], [-9.29, -1.04, 45.33], [-9.29, -10.28, 44.77], [-9.29, -3.75, 44.25], [-11.34, -7.11, 44.07], [-11.34, -0.4, 43.49], [-11.34, -9.43, 42.84], [-9.29, -6.31, 41.56], [-11.34, -3.04, 40.91], [-9.29, -8.63, 40.33], [-15.45, -11.98, 40.15], [-11.34, -5.46, 39.63], [-9.29, -2.39, 39.07], [-11.34, -8.17, 38.56], [-17.5, -11.53, 38.37], [-9.29, -4.81, 37.8], [-11.34, -1.55, 37.15], [-15.42, -10.85, 35.86], [-9.42, -7.59, 35.25], [-9.26, -0.83, 34.57], [-11.3, -4.15, 34.64], [-9.36, -9.99, 33.97], [-11.35, -6.83, 33.37], [-11.33, -0.46, 32.79], [-9.29, -3.72, 32.87], [-11.42, -9.24, 32.05], [-9.19, -6.0, 31.59]], "relaxed_positions_A": [[-9.23, -6.12, 7.59], [-11.04, -1.56, 7.63], [-7.38, -4.57, 7.63], [-9.23, -3.09, 9.2], [-12.31, -6.16, 9.32], [-7.63, -1.46, 10.93], [-10.83, -4.7, 10.93], [-12.31, -3.08, 12.26], [-9.23, -6.15, 12.26], [-7.78, -4.53, 13.6], [-10.68, -1.63, 13.6], [-12.31, -6.15, 15.25], [-9.23, -3.08, 15.25], [-10.68, -4.53, 16.89], [-7.78, -1.63, 16.89], [-9.23, -6.15, 18.23], [-12.31, -3.08, 18.23], [-10.85, -1.45, 19.57], [-7.6, -4.7, 19.57], [-9.23, -3.08, 21.22], [-12.31, -6.15, 21.22], [-7.6, -1.45, 22.86], [-10.85, -4.7, 22.86], [-12.31, -3.08, 24.2], [-9.23, -6.15, 24.2], [-7.8, -4.49, 25.52], [-10.74, -1.56, 25.53], [-12.34, -6.19, 27.21], [-9.29, -3.02, 27.13], [-10.59, -4.58, 28.74], [-8.01, -1.54, 28.92], [-6.16, -3.09, 29.0], [-3.07, -6.12, 7.59], [-4.89, -1.56, 7.63], [-13.53, -4.57, 7.63], [-3.08, -3.09, 9.2], [-6.16, -6.16, 9.32], [-1.48, -1.46, 10.93], [-4.68, -4.7, 10.93], [-6.15, -3.08, 12.26], [-15.38, -6.15, 12.26], [-13.93, -4.53, 13.6], [-4.53, -1.63, 13.6], [-6.15, -6.15, 15.25], [-3.08, -3.08, 15.25], [-4.53, -4.53, 16.89], [-1.63, -1.63, 16.89], [-15.38, -6.15, 18.23], [-6.15, -3.08, 18.23], [-4.7, -1.45, 19.57], [-13.76, -4.7, 19.57], [-3.08, -3.08, 21.22], [-6.15, -6.15, 21.22], [-1.45, -1.45, 22.86], [-4.7, -4.7, 22.86], [-6.15, -3.08, 24.2], [-15.38, -6.15, 24.2], [-13.9, -4.53, 25.51], [-4.54, -1.61, 25.53], [-6.14, -6.1, 27.17], [-3.02, -3.04, 27.13], [-4.29, -4.62, 28.77], [-1.74, -1.66, 28.97], [-12.72, -3.67, 29.65], [-9.23, -12.27, 7.59], [-11.04, -7.71, 7.63], [-7.38, -10.72, 7.63], [-9.23, -9.24, 9.2], [-6.16, -0.0, 9.32], [-7.63, -7.61, 10.93], [-10.83, -10.85, 10.93], [-12.31, -9.23, 12.26], [-9.23, -12.31, 12.26], [-7.78, -10.68, 13.6], [-10.68, -7.78, 13.6], [-12.31, -12.31, 15.25], [-9.23, -9.23, 15.25], [-10.68, -10.68, 16.89], [-7.78, -7.78, 16.89], [-9.23, -12.31, 18.23], [-12.31, -9.23, 18.23], [-10.85, -7.6, 19.57], [-7.6, -10.85, 19.57], [-9.23, -9.23, 21.22], [-12.31, -12.31, 21.22], [-7.6, -7.6, 22.86], [-10.85, -10.85, 22.86], [-12.31, -9.23, 24.2], [-9.23, -12.31, 24.2], [-7.72, -10.73, 25.53], [-10.7, -7.78, 25.51], [-6.18, -0.05, 27.28], [-9.23, -9.27, 27.08], [-10.42, -10.88, 28.77], [-7.96, -7.65, 28.69], [-6.31, -9.26, 29.61], [-15.38, -12.27, 7.59], [-4.89, -7.71, 7.63], [-13.53, -10.72, 7.63], [-15.38, -9.24, 9.2], [-0.0, -0.0, 9.32], [-13.78, -7.61, 10.93], [-16.99, -10.85, 10.93], [-6.15, -9.23, 12.26], [-15.38, -12.31, 12.26], [-13.93, -10.68, 13.6], [-4.53, -7.78, 13.6], [-18.46, -12.31, 15.25], [-15.38, -9.23, 15.25], [-16.83, -10.68, 16.89], [-13.93, -7.78, 16.89], [-15.38, -12.31, 18.23], [-6.15, -9.23, 18.23], [-4.7, -7.6, 19.57], [-13.76, -10.85, 19.57], [-15.38, -9.23, 21.22], [-18.46, -12.31, 21.22], [-13.76, -7.6, 22.86], [-17.01, -10.85, 22.86], [-6.15, -9.23, 24.2], [-15.38, -12.31, 24.2], [-13.91, -10.71, 25.56], [-4.53, -7.79, 25.54], [-0.07, -0.06, 27.33], [-15.42, -9.3, 27.18], [-16.78, -10.77, 28.9], [-14.02, -7.8, 28.84], [-12.15, -9.26, 29.53], [-7.23, -9.8, 52.94], [-5.18, -6.42, 52.4], [-11.33, -12.01, 51.57], [-7.24, -2.95, 51.62], [-5.19, -8.84, 51.11], [-7.24, -5.79, 50.54], [-13.38, -11.54, 49.86], [-5.18, -2.61, 49.85], [-7.23, -8.17, 49.24], [-5.18, -4.93, 48.62], [-7.23, -1.9, 47.3], [-11.34, -10.93, 46.65], [-7.24, -4.22, 46.08], [-5.19, -7.57, 45.89], [-5.19, -1.05, 45.38], [-5.19, -10.29, 44.82], [-5.18, -3.76, 44.3], [-7.24, -7.12, 44.12], [-7.24, -0.4, 43.54], [-7.24, -9.44, 42.89], [-5.18, -6.32, 41.61], [-7.24, -3.05, 40.96], [-5.18, -8.64, 40.38], [-11.34, -11.99, 40.19], [-7.24, -5.47, 39.68], [-5.19, -2.4, 39.12], [-7.23, -8.18, 38.61], [-13.39, -11.54, 38.42], [-5.18, -4.82, 37.85], [-7.24, -1.56, 37.2], [-11.32, -10.81, 35.86], [-5.08, -7.57, 35.26], [-5.2, -0.85, 34.66], [-7.2, -4.31, 34.58], [-5.15, -10.0, 33.92], [-7.29, -6.97, 33.32], [-7.23, -0.42, 32.88], [-5.23, -3.83, 32.8], [-7.17, -9.44, 32.06], [-5.3, -6.14, 31.56], [-15.43, -9.8, 52.94], [-13.38, -6.42, 52.4], [-7.23, -12.01, 51.57], [-3.14, -2.95, 51.62], [-13.39, -8.84, 51.11], [-3.14, -5.79, 50.54], [-9.28, -11.54, 49.86], [-13.38, -2.61, 49.85], [-15.43, -8.17, 49.24], [-13.38, -4.93, 48.62], [-3.13, -1.9, 47.3], [-7.24, -10.93, 46.65], [-3.13, -4.22, 46.08], [-13.39, -7.57, 45.89], [-1.08, -1.05, 45.38], [-13.39, -10.29, 44.82], [-13.39, -3.76, 44.3], [-15.44, -7.12, 44.12], [-3.13, -0.4, 43.54], [-15.44, -9.44, 42.89], [-13.39, -6.32, 41.61], [-3.13, -3.05, 40.96], [-13.39, -8.64, 40.38], [-7.24, -11.99, 40.19], [-3.13, -5.47, 39.68], [-13.39, -2.4, 39.12], [-15.44, -8.18, 38.61], [-9.29, -11.54, 38.42], [-13.39, -4.82, 37.85], [-3.13, -1.56, 37.2], [-7.27, -10.75, 35.84], [-13.4, -7.49, 35.2], [-1.1, -0.81, 34.64], [-3.26, -4.24, 34.62], [-13.44, -9.93, 33.92], [-15.5, -6.91, 33.42], [-3.17, -0.43, 32.88], [-13.39, -3.55, 33.08], [-15.43, -9.34, 32.12], [-13.38, -5.5, 31.41], [-11.33, -9.8, 52.94], [-9.28, -6.42, 52.4], [-15.43, -12.01, 51.57], [-11.34, -2.95, 51.62], [-9.29, -8.84, 51.11], [-11.34, -5.79, 50.54], [-17.48, -11.54, 49.86], [-9.28, -2.61, 49.85], [-11.33, -8.17, 49.24], [-9.28, -4.93, 48.62], [-11.34, -1.9, 47.3], [-15.44, -10.93, 46.65], [-11.34, -4.22, 46.08], [-9.29, -7.57, 45.89], [-9.29, -1.05, 45.38], [-9.29, -10.29, 44.82], [-9.29, -3.76, 44.3], [-11.34, -7.12, 44.12], [-11.34, -0.4, 43.54], [-11.34, -9.44, 42.89], [-9.29, -6.32, 41.61], [-11.34, -3.05, 40.96], [-9.29, -8.64, 40.38], [-15.44, -11.99, 40.19], [-11.34, -5.47, 39.68], [-9.29, -2.4, 39.12], [-11.34, -8.18, 38.61], [-17.49, -11.54, 38.42], [-9.29, -4.82, 37.85], [-11.34, -1.56, 37.2], [-15.43, -10.82, 35.91], [-9.43, -7.54, 35.26], [-9.26, -0.84, 34.68], [-11.31, -4.24, 34.72], [-9.36, -10.01, 34.04], [-11.36, -6.84, 33.37], [-11.33, -0.44, 32.89], [-9.29, -3.75, 32.95], [-11.43, -9.27, 32.07], [-9.21, -5.98, 31.59]], "largest_force_eV_per_A": 0.023}, "notes_on_the_results": {"known_limit": "Our DFT code often warns that a k-mesh, which is shifted off Γ, lacks the crystal's symmetry. For 107 bulk crystals with that warning, the HSE06 gaps were within 0.1 eV of VASP's. Its effect on the slabs is untested. ", "warnings": ["Cu₂CdGeTe₄'s bare levels, and so the dipole, are those of its partly filled plane, and may be far from a real surface's. So may the line-up, where the crystals hardly bond.", "In r²SCAN's narrower gaps the two crystals' bands overlap, so charge that passes between them may make the offsets too small.", "Alone, the slab of Cu₂CdGeTe₄ has rearranged, moving an atom of Cu by 1.3 Å. Its bare levels are that slab's, and the work is measured against it."]}, "run_times": ["structure search with the learned potential PET-MAD and D3 (248 atoms): 507 s on 16 vCPUs (AMD EPYC).", "r²SCAN+rVV10 potentials and edges of a bulk crystal in our DFT code, 2 runs (8 to 10 atoms): 6 to 7 s each on 16 vCPUs (AMD EPYC).", "HSE06 band edges of a bulk crystal in our DFT code, 2 runs (8 to 10 atoms): 19 to 37 s each on 16 vCPUs (AMD EPYC).", "r²SCAN+rVV10 relaxation of a slab in our DFT code (248 atoms): 1,237 s on 60 vCPUs (Intel Xeon).", "r²SCAN+rVV10 single point of a slab in our DFT code (248 atoms): 568 s on 60 vCPUs (Intel Xeon).", "r²SCAN+rVV10 relaxation of a slab in our DFT code, 2 runs (120 to 128 atoms): 290 to 376 s each on 16 vCPUs (AMD EPYC).", "r²SCAN+rVV10 single point of a slab in our DFT code, 2 runs (120 to 128 atoms): 138 to 200 s each on 16 vCPUs (AMD EPYC, Intel Xeon).", "r²SCAN+rVV10 relaxation of a slab in our DFT code, with no result as it stopped with an error, 2 runs: 556 to 625 s each on 16 vCPUs (AMD EPYC).", "r²SCAN+rVV10 single point of a slab in our DFT code, with no result as it stopped with an error, 2 runs: 469 to 483 s each on 16 vCPUs (AMD EPYC)."]}